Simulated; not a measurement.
{"material": "Fm-3m Yb(100) on P2₁/m HfS₃(001)", "family": "metals on semiconductors and insulators", "design": {"substrate": "HfS3", "film": "Yb", "fit": 1}, "method": "One abrupt interface between two stoichiometric slabs in vacuum, at 0 K, with the film strained to the substrate. Indices are on the axes of each space group's standard setting. Each crystal was relaxed beforehand in r²SCAN+rVV10 in VASP. The learned potential PET-MAD ranked its faces and endings, and with D3 chose the arrangement, and but for magnetic metals and some other magnets set the film's thinning and inner displacements and each slab's far face, which DFT holds as they are. r²SCAN+rVV10 in our DFT code (PAW, 480 eV, dipole correction) relaxed up to 6 Å on each side of the interface, and the same atoms of each slab alone, for up to three pairs of endings. The values are those of the pair with the highest work of separation less the cost of its two cuts, which is the potential's less what the bare slabs gain in DFT. Band edges are those of the unstrained bulk crystals in HSE06, plus any spin–orbit shift from r²SCAN in VASP, lined up by the atoms' potentials in each slab's middle, and followed to the interface along any field there.", "check_against_measurements": {"summary": "The barriers were compared with published measurements on 249 pairs, whatever face was measured and with a pair's two barriers related by its measured gap, and were 0.45 eV off for electrons and 0.53 for holes (root mean square), with the largest misses on wide gaps. Their differences between two substrates under one metal beat predicting none, though for electrons only narrowly without the gaps of over 5 eV, but those between two metals on one substrate didn't: they were 0.44 eV off against 0.38, though 70% of those measured at 0.2 eV or more had the right sign. The works were compared with those of 62 pairs, mostly from liquid drops on ceramics or glass and then raised by 28% (the median by which the solid metals' calculated surface energies exceed their liquids' measured surface tensions), and were 0.76 J/m² too high on average, most of all on nitrides, SiC and diamond, and their differences were worse than predicting none (1.04 against 0.54 J/m²). The dipole is unchecked. Where two metals' barriers were calculated to differ by 0.65 eV or more, the measured difference was typically a third of that, so a ranking of metals is the calculation's, and may not hold in real contacts. The 25 electron barriers that were calculated at 0.6 eV or less, with 1.5 eV or more for holes, were 0.5 eV too low on average. About a fifth of the library was added after this comparison: most of its magnets, ordered alloys and semimetals, every crystal of over 24 atoms, and those with Pr, Nd or a noble gas. Eleven electron barriers with those metals, seven of them Cr's, were then 0.77 eV off, or 0.43 without Cr on BN, which was 2.2 eV too low. Three more were stopped unfinished.", "properties": {"electron barrier": {"bar": "missed, with an error in a change of substrate of 0.63 eV, against a bar of 0.40 and 1.31 for predicting no change", "least_change_taken_as_resolved": "0.65 eV"}, "hole barrier": {"bar": "missed, with an error in a change of substrate of 0.80 eV, against a bar of 0.40 and 1.71 for predicting no change", "least_change_taken_as_resolved": "0.8 eV"}}, "failed": {"a barrier's change between two metals on one substrate": "an error of 0.44 eV, against a bar of 0.40 and 0.38 for predicting no change", "work of separation": "an error in a change of 1.04 J/m², against a bar of 0.45 and 0.54 for predicting no change"}}, "warnings": ["Nothing tests how far the two crystals would react in time, or whether this interface could be grown. Other faces, endings or oxygen contents can give very different values."], "caution": "Some of these results are doubtful; see the notes after them.", "substrate": {"formula": "HfS3", "space_group": "P2_1/m", "lattice_lengths_A": [5.096, 3.591, 8.996], "face": "(001)", "cells_in_the_ending": 1, "outer_planes_before_relaxing": "S₂, Hf at 1.6 Å, S at 2.5 Å", "on_the_relaxed_bare_face": "each element's outermost atom lies at a depth of 0.0 Å for S and 1.6 Å for Hf", "hse06_gap_eV": 1.94, "r2scan_rvv10_gap_without_spin_orbit_coupling_eV": 1.41, "spin_orbit_coupling_included": true, "bare_ionisation_energy_eV": 6.54, "bare_electron_affinity_eV": 4.6}, "film": {"formula": "Yb", "space_group": "Fm-3m", "lattice_lengths_A": [5.35, 5.35, 5.35], "face": "(100)", "cells_in_the_ending": 1, "outer_planes_before_relaxing": "Yb, Yb at 2.7 Å", "note": "The lattice lengths are the unstrained crystal's, and the bare levels the strained film's.", "bare_work_function_eV": 2.7}, "fit": "4 cells of Yb(100) on 3 of HfS₃(001), with [001] along [100], in 54.9 Å² and 92 atoms; the film is strained by +0.7% and −4.7% in the plane and +3.2% along its normal", "values": {"electron_barrier_eV": 0.07, "hole_barrier_eV": 1.87, "work_of_separation_J_per_m2": 2.22, "shortest_distance_across_A": 2.67, "interface_dipole_eV": -1.97}, "standard_errors": {"electron_barrier_eV": 0.2, "hole_barrier_eV": 0.2, "interface_dipole_eV": 0.2}, "definitions": {"electron_barrier_eV": "The substrate's conduction edge less the Fermi level.", "hole_barrier_eV": "The Fermi level less the substrate's valence edge.", "work_of_separation_J_per_m2": "The energy to part the interface into two relaxed slabs, with the film still strained.", "shortest_distance_across_A": "The shortest distance between an atom of the substrate and one of the film.", "interface_dipole_eV": "How far joining raises the film's levels against the substrate's, from where a common vacuum level puts them.", "standard_errors": "Rough allowances for tied endings, a field in a slab, charge in r²SCAN's bands or a semimetal's gap on the k-mesh. They aren't statistical, and leave out the method's own error."}, "search": ["the learned potential PET-MAD, with D3's dispersion, relaxed 32 placings, and has a work of separation of 2.24 J/m² for this one", "HfS₃ ends, before relaxing and in one cell of its face, in S₂, Hf at 1.6 Å, S at 2.5 Å", "the potential has no spin, and was given Ca in place of Yb"], "other_endings": [], "bonding": "shortest distance across 2.67 Å (Yb–S, the film's atom first); contacts within 1.17 times their covalent radii and 0.7 Å of both atoms' shortest: Yb–S 25.5 per nm² at 2.67–2.91 Å, Yb–Hf 1.8 per nm² at 3.40 Å", "structure": {"cell_A": [[0.0, 5.096, 0.0], [-10.773, 0.0, 0.0], [0.0, 0.0, 51.2]], "symbols": "S S Hf S S Hf S S S S Hf S S Hf S S S S Hf S S Hf S S S S Hf S S Hf S S S S Hf S S Hf S S S S Hf S S Hf S S S S Hf S S Hf S S S S Hf S S Hf S S S S Hf S S Hf S S Yb Yb Yb Yb Yb Yb Yb Yb Yb Yb Yb Yb Yb Yb Yb Yb Yb Yb Yb Yb", "substrate_atoms": 72, "positions_from_the_learned_potential_A": [[-6.28, 4.94, 6.85], [-6.29, 1.92, 6.86], [-4.49, 0.88, 8.41], [-4.49, 3.43, 9.31], [-6.29, 0.87, 10.26], [-6.28, 3.42, 11.16], [-4.49, 2.38, 12.7], [-4.49, 4.45, 12.72], [-6.28, 1.02, 15.76], [-6.28, 3.1, 15.78], [-4.49, 2.05, 17.32], [-4.49, 4.6, 18.22], [-6.28, 2.05, 19.17], [-6.28, 4.6, 20.08], [-4.49, 3.56, 21.62], [-4.49, 0.54, 21.64], [-6.28, 2.2, 24.68], [-6.28, 4.28, 24.69], [-4.49, 3.23, 26.24], [-4.48, 0.68, 27.23], [-6.27, 3.23, 28.11], [-6.29, 0.69, 29.07], [-4.49, 4.51, 30.67], [-4.49, 1.95, 30.67], [-2.69, 4.94, 6.85], [-2.7, 1.92, 6.86], [-0.9, 0.88, 8.41], [-0.9, 3.43, 9.31], [-2.69, 0.87, 10.26], [-2.69, 3.42, 11.16], [-0.9, 2.38, 12.7], [-0.9, 4.45, 12.72], [-2.69, 1.02, 15.76], [-2.69, 3.1, 15.78], [-0.9, 2.05, 17.32], [-0.9, 4.6, 18.22], [-2.69, 2.05, 19.17], [-2.69, 4.6, 20.08], [-0.9, 3.56, 21.62], [-0.9, 0.54, 21.64], [-2.69, 2.2, 24.68], [-2.69, 4.28, 24.69], [-0.9, 3.23, 26.24], [-0.95, 0.69, 27.17], [-2.7, 3.23, 28.11], [-2.68, 0.69, 29.07], [-0.81, 4.54, 30.47], [-0.8, 1.93, 30.48], [-9.87, 4.94, 6.85], [-9.88, 1.92, 6.86], [-8.08, 0.88, 8.41], [-8.08, 3.43, 9.31], [-9.88, 0.87, 10.26], [-9.87, 3.42, 11.16], [-8.08, 2.38, 12.7], [-8.08, 4.45, 12.72], [-9.87, 1.02, 15.76], [-9.87, 3.1, 15.78], [-8.08, 2.05, 17.32], [-8.08, 4.6, 18.22], [-9.87, 2.05, 19.17], [-9.87, 4.6, 20.08], [-8.08, 3.56, 21.62], [-8.08, 0.54, 21.64], [-9.87, 2.2, 24.68], [-9.87, 4.28, 24.69], [-8.08, 3.23, 26.24], [-8.03, 0.69, 27.17], [-9.87, 3.23, 28.04], [-9.87, 0.69, 28.93], [-8.16, 4.54, 30.48], [-8.17, 1.93, 30.48], [-4.48, 0.68, 44.35], [-4.49, 3.23, 41.48], [-4.49, 0.69, 38.57], [-4.49, 3.23, 35.76], [-4.48, 0.68, 33.15], [-9.87, 0.68, 44.35], [-9.87, 3.23, 41.48], [-9.88, 0.69, 38.57], [-9.87, 3.24, 35.49], [-9.87, 0.68, 32.37], [-7.18, 3.23, 44.35], [-7.18, 0.69, 41.48], [-7.18, 3.23, 38.57], [-7.25, 0.69, 35.6], [-6.62, 3.23, 32.21], [-1.79, 3.23, 44.35], [-1.79, 0.69, 41.48], [-1.8, 3.23, 38.57], [-1.73, 0.69, 35.6], [-2.36, 3.23, 32.2]], "relaxed_positions_A": [[-6.28, 4.94, 6.85], [-6.29, 1.92, 6.86], [-4.49, 0.88, 8.41], [-4.49, 3.43, 9.31], [-6.29, 0.87, 10.26], [-6.28, 3.42, 11.16], [-4.49, 2.38, 12.7], [-4.49, 4.45, 12.72], [-6.28, 1.02, 15.76], [-6.28, 3.1, 15.78], [-4.49, 2.05, 17.32], [-4.49, 4.6, 18.22], [-6.28, 2.05, 19.17], [-6.28, 4.6, 20.08], [-4.49, 3.56, 21.62], [-4.49, 0.54, 21.64], [-6.28, 2.2, 24.68], [-6.28, 4.28, 24.69], [-4.49, 3.23, 26.24], [-4.49, 0.68, 27.23], [-6.28, 3.23, 28.11], [-6.31, 0.68, 29.1], [-4.49, 4.51, 30.65], [-4.49, 1.96, 30.65], [-2.69, 4.94, 6.85], [-2.7, 1.92, 6.86], [-0.9, 0.88, 8.41], [-0.9, 3.43, 9.31], [-2.69, 0.87, 10.26], [-2.69, 3.42, 11.16], [-0.9, 2.38, 12.7], [-0.9, 4.45, 12.72], [-2.69, 1.02, 15.76], [-2.69, 3.1, 15.78], [-0.9, 2.05, 17.32], [-0.9, 4.6, 18.22], [-2.69, 2.05, 19.17], [-2.69, 4.6, 20.08], [-0.9, 3.56, 21.62], [-0.9, 0.54, 21.64], [-2.69, 2.2, 24.68], [-2.69, 4.28, 24.69], [-0.9, 3.23, 26.24], [-0.95, 0.68, 27.16], [-2.7, 3.23, 28.11], [-2.67, 0.68, 29.1], [-0.8, 4.52, 30.48], [-0.8, 1.94, 30.48], [-9.87, 4.94, 6.85], [-9.88, 1.92, 6.86], [-8.08, 0.88, 8.41], [-8.08, 3.43, 9.31], [-9.88, 0.87, 10.26], [-9.87, 3.42, 11.16], [-8.08, 2.38, 12.7], [-8.08, 4.45, 12.72], [-9.87, 1.02, 15.76], [-9.87, 3.1, 15.78], [-8.08, 2.05, 17.32], [-8.08, 4.6, 18.22], [-9.87, 2.05, 19.17], [-9.87, 4.6, 20.08], [-8.08, 3.56, 21.62], [-8.08, 0.54, 21.64], [-9.87, 2.2, 24.68], [-9.87, 4.28, 24.69], [-8.08, 3.23, 26.24], [-8.03, 0.68, 27.16], [-9.87, 3.23, 28.03], [-9.87, 0.68, 28.93], [-8.17, 4.52, 30.48], [-8.17, 1.94, 30.48], [-4.48, 0.68, 43.71], [-4.49, 3.23, 40.85], [-4.49, 0.69, 37.93], [-4.49, 3.23, 35.43], [-4.49, 0.68, 33.08], [-9.87, 0.68, 43.71], [-9.87, 3.23, 40.85], [-9.87, 0.69, 37.93], [-9.87, 3.23, 35.2], [-9.87, 0.68, 32.33], [-7.18, 3.23, 43.71], [-7.18, 0.68, 40.85], [-7.18, 3.23, 37.93], [-7.24, 0.69, 35.27], [-6.6, 3.23, 32.2], [-1.79, 3.23, 43.71], [-1.79, 0.68, 40.85], [-1.79, 3.23, 37.93], [-1.73, 0.69, 35.27], [-2.38, 3.23, 32.2]], "largest_force_eV_per_A": 0.034}, "notes_on_the_results": {"known_limit": "Against measurements of liquid metals on crystals with a gap, this method's works of separation did worse than predicting no change. They are those of ideal, clean faces, and can be many times the measured ones, above all on diamond, SiC and nitrides. ", "warnings": ["The Fermi level has reached r²SCAN's own conduction band, whose carriers hold it back, so the barriers are less sure. The edges are read just behind the relaxed atoms."]}, "run_times": ["structure search with the learned potential PET-MAD and D3 (92 atoms): 92 s on 16 vCPUs (AMD EPYC).", "r²SCAN+rVV10 potentials and edges of a bulk crystal in our DFT code (8 atoms): 7 s on 16 vCPUs (Intel Xeon).", "HSE06 band edges of a bulk crystal in our DFT code (8 atoms): 13 s on 16 vCPUs (Intel Xeon).", "r²SCAN+rVV10 relaxation of a slab in our DFT code, 2 runs (20 to 92 atoms): 149 to 2,803 s each on 16 vCPUs (AMD EPYC).", "r²SCAN+rVV10 single point of a slab in our DFT code, 2 runs (20 to 92 atoms): 170 to 1,841 s each on 16 vCPUs (AMD EPYC).", "r²SCAN+rVV10 relaxation of a slab in our DFT code (72 atoms): 79 s on 16 vCPUs (AMD EPYC).", "r²SCAN+rVV10 single point of a slab in our DFT code (72 atoms): 68 s on 16 vCPUs (AMD EPYC)."]}